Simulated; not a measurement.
{"material": "P-3m1 Sb₂Te(0001) on Pnma BaCu₂Se₂(101)", "family": "metals on semiconductors and insulators", "design": {"substrate": "BaCu2Se2", "film": "Sb2Te", "fit": 1}, "method": "One abrupt interface between two stoichiometric slabs in vacuum, at 0 K, with the film strained to the substrate. Indices are on the axes of each space group's standard setting. Each crystal was relaxed beforehand in r²SCAN+rVV10 in VASP. The learned potential PET-MAD ranked its faces and endings, and with D3 chose the arrangement, and but for magnetic metals and some other magnets set the film's thinning and inner displacements and each slab's far face, which DFT holds as they are. r²SCAN+rVV10 in our DFT code (PAW, 480 eV, dipole correction) relaxed up to 6 Å on each side of the interface, and the same atoms of each slab alone, for up to three pairs of endings. The values are those of the pair whose joined cell has the lowest energy in that DFT, once their unlike far faces are allowed for. The joined cells have the same atoms, and what one far face costs more than another is taken from single points of the same method, on slabs as wide as one repeat of the ending, which have those far faces, as the potential relaxed them, under the same top. A pair whose interface has other shares of the elements can't be compared in that way. It is placed by its work of separation less the cost of its two cuts, which is the potential's with the bare slabs' gain in DFT taken off, against a pair that differs from it in nothing else, and where two do, against the one that puts it further forward. Band edges are those of the unstrained bulk crystals in HSE06, plus any spin–orbit shift, lined up by the atoms' potentials in each slab's middle, and followed to the interface along any field there. The spin–orbit shifts of BaCu₂Se₂ are from r²SCAN in VASP.", "check_against_measurements": {"summary": "The barriers were compared with published measurements on 249 pairs, whatever face was measured and with a pair's two barriers related by its measured gap, and were 0.45 eV off for electrons and 0.53 for holes (root mean square), with the largest misses on wide gaps. Their differences between two substrates under one metal beat predicting none, though for electrons only narrowly without the gaps of over 5 eV, but those between two metals on one substrate didn't: they were 0.44 eV off against 0.38, though 70% of those measured at 0.2 eV or more had the right sign. The works were compared with those of 62 pairs, mostly from liquid drops on ceramics or glass and then raised by 28% (the median by which the solid metals' calculated surface energies exceed their liquids' measured surface tensions), and were 0.76 J/m² too high on average, most of all on nitrides, SiC and diamond, and their differences were worse than predicting none (1.04 against 0.54 J/m²). The dipole is unchecked. Where two metals' barriers were calculated to differ by 0.65 eV or more, the measured difference was typically a third of that, so a ranking of metals is the calculation's, and may not hold in real contacts. The 25 electron barriers that were calculated at 0.6 eV or less, with 1.5 eV or more for holes, were 0.5 eV too low on average. About a fifth of the library was added after this comparison: most of its magnets, ordered alloys and semimetals, every crystal of over 24 atoms, and those with Pr, Nd or a noble gas. Eleven electron barriers with those metals, seven of them Cr's, were then 0.77 eV off, or 0.43 without Cr on BN, which was 2.2 eV too low. Three more were stopped unfinished.", "properties": {"electron barrier": {"bar": "missed, with an error in a change of substrate of 0.63 eV, against a bar of 0.40 and 1.31 for predicting no change", "least_change_taken_as_resolved": "0.65 eV"}, "hole barrier": {"bar": "missed, with an error in a change of substrate of 0.80 eV, against a bar of 0.40 and 1.71 for predicting no change", "least_change_taken_as_resolved": "0.8 eV"}}, "failed": {"a barrier's change between two metals on one substrate": "an error of 0.44 eV, against a bar of 0.40 and 0.38 for predicting no change", "work of separation": "an error in a change of 1.04 J/m², against a bar of 0.45 and 0.54 for predicting no change"}}, "known_limit": "Against measurements of liquid metals on crystals with a gap, this method's works of separation did worse than predicting no change. They are those of ideal, clean faces, and can be many times the measured ones, above all on diamond, SiC and nitrides.", "warnings": ["Nothing tests how far the two crystals would react in time, or whether this interface could be grown. Other faces, endings or oxygen contents can give very different values."], "caution": "Some of these results are doubtful; see the notes after them.", "substrate": {"formula": "BaCu2Se2", "space_group": "Pnma", "lattice_lengths_A": [9.511, 4.175, 10.752], "face": "(101)", "cells_in_the_ending": 1, "outer_planes_before_relaxing": "Se, CuSe at 0.4 Å, Ba at 0.8 Å, Cu at 1.1 Å", "on_the_relaxed_bare_face": "each element's outermost atom lies at a depth of 0.0 Å for Se, 0.8 Å for Cu and 0.9 Å for Ba", "hse06_gap_eV": 1.68, "r2scan_rvv10_gap_without_spin_orbit_coupling_eV": 1.0, "spin_orbit_coupling_included": true, "bare_ionisation_energy_eV": 4.74, "bare_electron_affinity_eV": 3.06}, "film": {"formula": "Sb2Te", "space_group": "P-3m1", "lattice_lengths_A": [4.316, 4.316, 17.768], "face": "(0001)", "cells_in_the_ending": 1, "outer_planes_before_relaxing": "Sb, Sb at 1.5 Å", "on_the_relaxed_bare_face": "each element's outermost atom lies at a depth of 0.0 Å for Sb and 8.4 Å for Te", "note": "The lattice lengths are the unstrained crystal's, and the bare levels the strained film's.", "bare_work_function_eV": 4.01}, "fit": "4 cells of Sb₂Te(0001) on 1 of BaCu₂Se₂(101), with [11-20] along [010], in 59.9 Å² and 116 atoms; the film is strained by −3.2% and −4.0% in the plane and +5.7% along its normal", "values": {"electron_barrier_eV": 0.96, "hole_barrier_eV": 0.73, "work_of_separation_J_per_m2": 0.46, "shortest_distance_across_A": 2.63, "interface_dipole_eV": -0.01}, "standard_errors": {}, "definitions": {"electron_barrier_eV": "The substrate's conduction edge less the Fermi level.", "hole_barrier_eV": "The Fermi level less the substrate's valence edge.", "work_of_separation_J_per_m2": "The energy to part the interface into two relaxed slabs, with the film still strained.", "shortest_distance_across_A": "The shortest distance between an atom of the substrate and one of the film.", "interface_dipole_eV": "How far joining raises the film's levels against the substrate's, from where a common vacuum level puts them."}, "search": ["the learned potential PET-MAD, with D3's dispersion, relaxed 96 placings of 6 pairs of endings, and has a work of separation of 0.51 J/m² for this one", "BaCu₂Se₂ ends, before relaxing and in one cell of its face, in Se, CuSe at 0.4 Å, Ba at 0.8 Å, Cu at 1.1 Å", "Sb₂Te ends, before relaxing and in one cell of its face, in Sb, Sb at 1.5 Å"], "other_endings": ["in the same DFT with BaCu₂Se₂ ending in CuSe, Se at 0.6 Å, BaCu at 1.0 Å, BaCu at 1.8 Å, which ranks 0.13 J/m² behind: electron barrier 0.79 eV, hole barrier 0.89 eV, dipole −0.15 eV and work of separation 0.48 J/m², with a bare ionisation energy of 5.05 eV for BaCu₂Se₂ and Sb–Cu nearest across (its joined cell's furthest atom, of Sb, moved 0.69 Å)", "in the same DFT with BaCu₂Se₂ ending in CuSe, Se at 0.6 Å, BaCu at 1.0 Å, BaCu at 1.8 Å and Sb₂Te ending in Te, Sb at 1.7 Å, which ranks 0.21 J/m² behind: electron barrier 1.12 eV, hole barrier 0.56 eV, dipole −0.48 eV and work of separation 0.40 J/m², with a bare ionisation energy of 5.05 eV for BaCu₂Se₂, a bare work function of 4.00 eV for Sb₂Te and Te–Cu nearest across (its joined cell's furthest atom, of Cu, moved 0.69 Å; less sure, for a field in a slab)"], "bonding": "shortest distance across 2.63 Å (Sb–Cu, the film's atom first); contacts within 1.17 times their covalent radii and 0.7 Å of both atoms' shortest: Sb–Cu 3.3 per nm² at 2.63–2.80 Å, Sb–Ba 1.7 per nm² at 3.47 Å", "structure": {"cell_A": [[4.175, 0.0, 0.0], [0.0, 14.354, 0.0], [0.0, 0.0, 60.48]], "symbols": "Se Cu Se Ba Cu Cu Ba Se Cu Se Se Se Cu Ba Cu Cu Ba Cu Se Se Se Cu Se Ba Cu Cu Ba Se Cu Se Se Se Cu Ba Cu Cu Ba Cu Se Se Se Cu Se Ba Cu Cu Ba Se Cu Se Se Se Cu Ba Cu Cu Ba Cu Se Se Se Cu Se Ba Cu Cu Ba Se Cu Se Se Se Cu Ba Cu Cu Ba Cu Se Se Te Sb Te Sb Te Sb Sb Sb Sb Te Sb Te Sb Te Sb Sb Sb Sb Te Sb Te Sb Te Sb Sb Sb Sb Te Sb Te Sb Te Sb Sb Sb Sb", "substrate_atoms": 80, "positions_from_the_learned_potential_A": [[1.04, 11.68, 7.29], [3.12, 10.81, 8.03], [1.05, 5.33, 7.62], [3.13, 13.87, 8.48], [1.04, 3.33, 8.78], [3.14, 5.09, 8.82], [1.04, 7.9, 9.35], [3.13, 2.4, 9.62], [1.04, 11.44, 9.85], [3.13, 10.13, 10.32], [1.05, 13.66, 11.03], [3.13, 6.23, 11.27], [3.13, 0.75, 11.5], [1.04, 3.61, 11.87], [3.13, 8.49, 12.24], [1.04, 6.86, 12.64], [3.13, 11.82, 12.98], [1.04, 0.38, 13.26], [1.04, 9.2, 13.45], [3.13, 1.75, 13.76], [1.04, 5.24, 14.55], [3.13, 4.0, 14.78], [1.04, 13.04, 15.11], [3.13, 7.5, 15.51], [1.04, 10.48, 15.56], [3.13, 12.97, 16.36], [1.04, 1.6, 16.42], [3.13, 10.41, 16.82], [1.04, 5.1, 17.15], [3.13, 3.86, 17.37], [1.04, 7.35, 18.16], [3.13, 14.25, 18.47], [3.13, 8.72, 18.66], [1.04, 11.63, 18.94], [3.13, 2.24, 19.28], [1.04, 0.56, 19.77], [3.13, 5.52, 20.1], [1.04, 8.44, 20.39], [1.04, 2.9, 20.58], [3.13, 9.8, 20.88], [1.04, 13.29, 21.67], [3.13, 12.05, 21.9], [1.04, 6.74, 22.23], [3.13, 1.2, 22.63], [1.04, 4.18, 22.68], [3.13, 6.67, 23.49], [1.04, 9.65, 23.54], [3.13, 4.11, 23.94], [1.04, 13.15, 24.27], [3.13, 11.91, 24.5], [1.04, 1.05, 25.29], [3.13, 7.95, 25.59], [3.13, 2.42, 25.78], [1.04, 5.33, 26.07], [3.13, 10.29, 26.4], [1.04, 8.61, 26.89], [3.13, 13.57, 27.23], [1.04, 2.13, 27.51], [1.04, 10.95, 27.7], [3.13, 3.5, 28.01], [1.04, 6.99, 28.8], [3.13, 5.75, 29.02], [1.04, 0.44, 29.35], [3.13, 9.25, 29.75], [1.04, 12.24, 29.81], [3.13, 0.45, 30.68], [1.04, 3.36, 30.69], [3.13, 12.22, 31.03], [1.04, 6.85, 31.34], [3.13, 5.59, 31.56], [1.05, 9.03, 32.42], [3.13, 1.6, 32.92], [3.15, 10.4, 32.67], [1.04, 13.37, 33.24], [3.12, 4.06, 33.56], [1.04, 2.46, 34.03], [3.13, 7.31, 34.22], [1.02, 10.15, 34.75], [1.03, 4.77, 34.7], [3.11, 11.39, 34.81], [1.01, 4.62, 53.19], [3.1, 3.43, 51.45], [1.01, 2.24, 49.41], [1.01, 4.64, 47.41], [3.1, 3.45, 45.64], [1.01, 2.24, 42.87], [1.01, 4.63, 41.26], [3.1, 3.3, 38.49], [1.01, 2.12, 36.87], [3.1, 8.21, 53.19], [1.01, 7.02, 51.45], [3.1, 5.83, 49.41], [3.1, 8.23, 47.41], [1.01, 7.04, 45.64], [3.1, 5.83, 42.87], [3.1, 8.24, 41.28], [1.01, 7.0, 38.98], [3.1, 5.9, 37.36], [1.01, 11.8, 53.19], [3.1, 10.6, 51.45], [1.01, 9.42, 49.41], [1.01, 11.82, 47.41], [3.1, 10.63, 45.64], [1.01, 9.42, 42.87], [1.01, 11.82, 41.25], [3.1, 10.64, 38.82], [1.01, 9.35, 37.26], [3.1, 1.03, 53.19], [1.01, 14.19, 51.45], [3.1, 13.01, 49.41], [3.1, 1.05, 47.41], [1.01, 14.22, 45.64], [3.1, 13.01, 42.87], [3.1, 1.06, 41.29], [1.01, 0.01, 38.95], [3.1, 13.16, 37.41]], "relaxed_positions_A": [[1.04, 11.68, 7.29], [3.12, 10.81, 8.03], [1.05, 5.33, 7.62], [3.13, 13.87, 8.48], [1.04, 3.33, 8.78], [3.14, 5.09, 8.82], [1.04, 7.9, 9.35], [3.13, 2.4, 9.62], [1.04, 11.44, 9.85], [3.13, 10.13, 10.32], [1.05, 13.66, 11.03], [3.13, 6.23, 11.27], [3.13, 0.75, 11.5], [1.04, 3.61, 11.87], [3.13, 8.49, 12.24], [1.04, 6.86, 12.64], [3.13, 11.82, 12.98], [1.04, 0.38, 13.26], [1.04, 9.2, 13.45], [3.13, 1.75, 13.76], [1.04, 5.24, 14.55], [3.13, 4.0, 14.78], [1.04, 13.04, 15.11], [3.13, 7.5, 15.51], [1.04, 10.48, 15.56], [3.13, 12.97, 16.36], [1.04, 1.6, 16.42], [3.13, 10.41, 16.82], [1.04, 5.1, 17.15], [3.13, 3.86, 17.37], [1.04, 7.35, 18.16], [3.13, 14.25, 18.47], [3.13, 8.72, 18.66], [1.04, 11.63, 18.94], [3.13, 2.24, 19.28], [1.04, 0.56, 19.77], [3.13, 5.52, 20.1], [1.04, 8.44, 20.39], [1.04, 2.9, 20.58], [3.13, 9.8, 20.88], [1.04, 13.29, 21.67], [3.13, 12.05, 21.9], [1.04, 6.74, 22.23], [3.13, 1.2, 22.63], [1.04, 4.18, 22.68], [3.13, 6.67, 23.49], [1.04, 9.65, 23.54], [3.13, 4.11, 23.94], [1.04, 13.15, 24.27], [3.13, 11.91, 24.5], [1.04, 1.05, 25.29], [3.13, 7.95, 25.59], [3.13, 2.42, 25.78], [1.04, 5.33, 26.07], [3.13, 10.29, 26.4], [1.04, 8.61, 26.89], [3.13, 13.57, 27.23], [1.04, 2.13, 27.51], [1.04, 10.95, 27.7], [3.13, 3.5, 28.01], [1.04, 6.99, 28.8], [3.13, 5.75, 29.02], [1.04, 0.44, 29.35], [3.13, 9.25, 29.75], [1.04, 12.24, 29.81], [3.13, 0.42, 30.69], [1.04, 3.33, 30.72], [3.13, 12.2, 31.02], [1.04, 6.83, 31.34], [3.13, 5.58, 31.58], [1.05, 9.02, 32.4], [3.13, 1.58, 32.91], [3.14, 10.41, 32.68], [1.04, 13.34, 33.26], [3.12, 4.03, 33.61], [1.04, 2.49, 34.06], [3.13, 7.32, 34.21], [1.04, 10.19, 34.78], [1.04, 4.77, 34.76], [3.12, 11.34, 34.84], [1.02, 4.65, 53.34], [3.1, 3.46, 51.59], [1.01, 2.27, 49.56], [1.01, 4.67, 47.55], [3.1, 3.48, 45.79], [1.01, 2.28, 43.01], [1.01, 4.67, 41.42], [3.11, 3.26, 38.41], [1.02, 2.07, 36.82], [3.1, 8.24, 53.34], [1.02, 7.05, 51.59], [3.1, 5.86, 49.56], [3.1, 8.26, 47.55], [1.01, 7.07, 45.79], [3.1, 5.86, 43.01], [3.1, 8.26, 41.42], [1.02, 6.95, 39.03], [3.1, 5.88, 37.37], [1.02, 11.83, 53.34], [3.1, 10.64, 51.59], [1.01, 9.45, 49.56], [1.01, 11.85, 47.55], [3.1, 10.66, 45.79], [1.01, 9.45, 43.01], [1.01, 11.86, 41.41], [3.1, 10.6, 38.77], [1.02, 9.3, 37.27], [3.1, 1.06, 53.34], [1.02, 14.22, 51.59], [3.1, 13.04, 49.56], [3.1, 1.09, 47.55], [1.01, 14.25, 45.79], [3.1, 13.04, 43.01], [3.1, 1.08, 41.44], [1.01, 0.02, 38.97], [3.1, 13.15, 37.43]], "largest_force_eV_per_A": 0.033}, "notes_on_the_results": {"warnings": ["The slab of BaCu₂Se₂ carries a field, by which its levels are put 0.24 eV higher at the interface than in its middle. The values are less sure for that.", "Sb₂Te has few states at its Fermi level, which its faces, strain or doping can therefore move, and it's calculated without spin–orbit coupling.", "The pairs of endings don't all have the same shares of the elements at their interfaces. Between those that differ, the true order depends on the elements' chemical potentials, which the ranking leaves out.", "The comparison with measurements ranked the pairs of endings by their works of separation less the learned potential's costs of cutting their faces, and wasn't repeated with this ranking."]}, "run_times": ["structure search with the learned potential PET-MAD and D3 (116 atoms): 382 s on 16 vCPUs (AMD EPYC).", "r²SCAN+rVV10 potentials and edges of a bulk crystal in our DFT code (20 atoms): 10 s on 16 vCPUs (AMD EPYC).", "HSE06 band edges of a bulk crystal in our DFT code (20 atoms): 23 s on 60 vCPUs (AMD EPYC).", "r²SCAN+rVV10 relaxation of a slab in our DFT code, 7 runs (36 to 116 atoms): 44 to 1,148 s each on 16 vCPUs (AMD EPYC, Intel Xeon).", "r²SCAN+rVV10 single point of a slab in our DFT code, 5 runs (80 to 116 atoms): 148 to 907 s each on 60 vCPUs (AMD EPYC, Intel Xeon).", "r²SCAN+rVV10 single point of a slab in our DFT code, 2 runs (36 atoms): 87 to 99 s each on 16 vCPUs (Intel Xeon).", "r²SCAN+rVV10 single points of two or three slabs that differ in their far faces, for the ranking, in our DFT code (80 to 100 atoms): 572 s on 16 vCPUs (Intel Xeon).", "HSE06 band edges of BaCu₂Se₂, at listed points and over the zone, in our DFT code (20 atoms): 33 s on 16 vCPUs (AMD EPYC)."]}